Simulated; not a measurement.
{"series": "Thermal ALD on Ru(10-15) with Si2H6", "what_changes": "the metal's precursor", "about": "These values are gathered from the members' own records, and the series may have further members that aren't given here. A pair of members is compared in the methods that have both. The methods disagree on it if two put it in opposite orders, each by more than any stated margin, and it's otherwise too close to tell if one is within that margin. Signs are counted likewise. A percentage is null where the mean size is within the margin. Agreement between methods doesn't show that they're right.", "quantities": [{"quantity": "the lowest temperature at which the precursor by itself goes on depositing its metal, or a carbide, nitride, oxide or phosphide of it, in K", "methods_and_checks": ["Our own mean-field simulations of thermal ALD on one face of the film, every 25 °C from 50 to 650 °C, with rate constants from plane-wave DFT: rev-vdW-DF2's structures and vibrations, and each functional's single points. Doses are 10 Pa of the precursor for 2 s and 100 Pa of each co-reactant for 10 s. optB88-vdW is close kin to rev-vdW-DF2, and RPBE has no dispersion, which can give a molecule a false barrier to landing. The model has only the film's own surface and buries free carbon only where a quantity says so, so it can miss the decomposition that ends a real window. It assumes that by-products never return, so that an uphill cycle can run, that a dose of Si or B limits itself, and that just one layer of a compound film can react in a cycle, and mixes freely. It also assumes that H and a co-reactant's own species don't crowd the precursor's, though in DFT's layers they do. Many windows rest on that, so a note gives rev-vdW-DF2's value with shared crowding where it differs. Each cycle has its own list of steps, whose choice can change a carbon-bearing precursor's growth hundreds of times, and decide whether there is any. A full layer can jam, since a step's products need their whole size in it, which can give a false lack of growth. Growth can be very sensitive to those sizes: making one residue 7% smaller cut one cycle's a hundredfold, and giving fragments that differ only in H their own sizes, in place of one, moved some onsets by over 200 K, in several functionals alike. Growth counts as the film's where it's near its composition, the precursor doesn't go on depositing with its residues, and no one foreign solid stays favoured, with over one atom a nm² of its foreign elements on the face, through all the doses (in unlimited growth, the precursor's) of the last cycle, or of most of the last ones where they swing. One usually is after some dose, so a real film may be impure. Growth doesn't count as self-limited where a longer dose of the precursor, or of a co-reactant with Al or Zn, was found to raise the deposit steeply, to several layers. All four functionals put every checked deposition from a halide, a carbonyl or RuO4 too far uphill, by about half of its enthalpy's mean size, so a lack of growth, or etching, may be false even where they agree. This model missed our pass mark against published processes (70% of each outcome right, and temperatures within 50 K, better than guessing their median and 75% in order). So did an earlier version, whose cases guided its changes. It ran at its own doses, on flat faces, and is fitted to no case, but wasn't built blind to any. Growth counted, self-limited or not, at any temperature that the paper tried, unless one foreign solid stayed favoured. The figures are rev-vdW-DF2's. Its new cases are too few for a pass. Of 6 processes that grew the metal, it grew it in 3, but all of those are just old cases with one more dose. In 6 that grew an oxide or a nitride, it grew no metal, but nothing else either. For 7 precursors, its temperatures of decomposition were a mean 219 K from the published ones (42% of the absolute temperature; +162 K with its sign), or 120 K (23%; +40 K) if their carbon can become graphite, against 85 K for guessing their median. Many of the published ones are only upper bounds, and one is disputed. On the old cases, which are no test of the changes, it grew the metal in 19 of the 24 that did (RPBE in 4, and rev-vdW-DF2 in 2 if every adsorbate crowds every other), and wrongly in 3 of the 11 that didn't. It was off by 78 K (16%; +58 K) in 18 lowest reported temperatures of growth, against 47 K for guessing, and by 267 K (50%; +255 K) in 8 of decomposition, or 126 K (24%; +37 K) with graphite, against 86 K. Temperatures outside 50 to 650 °C count as those ends, and without graphite 9 of the 15 precursors didn't decompose below 650 °C. Most of the processes that grew the metal burn the ligands of Ru, Rh or Ir, and none confirms the model's growth from a chloride, or of a silicide or an aluminide. The model also missed our pass mark on published processes for Co, Cu, Ni, Pt, W and four nitrides, with no silicide or aluminide among them. They were listed beforehand, but the model was then changed after runs on closely related cycles, and a few weren't calculated. In rev-vdW-DF2 it grew the metal in 13 of 15 that did (7 if every adsorbate crowds every other, and 4 in RPBE), though two of those were only a Cu precursor's own decomposition. The count stayed at 13 until more of nitrogen's steps were added, which made it 14, but that came after these results had been seen, so the gain is no test. It grew the metal in just 2 of 12 more that had been set aside as poorer tests. It grew a conducting nitride in 2 of 10 that did, and only from 450 °C. Of 28 that gave an oxide, another nitride or nothing, it wrongly grew the conductor in 11 (4 with that crowding), and nothing in 14. With O₂ or O₃ as the only co-reactant, all 12 processes of Co, Cu, Ni and W really gave oxides, but it gave the metal in 7. It was off by a mean 122 K (23% of the absolute temperature; +89 K with its sign) in 11 lowest reported temperatures of growth, most of all on the nitrides, against 79 K for guessing their median. In 11 temperatures of decomposition, many only bounds and none on Cu or Ni, it was off by 264 K (51%; +264 K), or 135 K (26%; +84 K) with graphite, against 66 K. Those figures count as 650 °C the 2 that didn't grow below that, and the 7 that didn't decompose (1 with graphite)."], "members": [{"member": "Ru(Me-amd)2(CO)2", "note": "No temperature can be given in rev-vdW-DF2, r²SCAN+rVV10 and optB88-vdW. With shared crowding, 348 K. In the model all sites are alike, and each fragment and top has the best place that was found, so on this face every site can act as the step's edge, and the terraces have no paths of their own. As the precursor lands, a ligand already lets go of much of its hold on the metal, so its binding includes that, and its first barriers aren't those of the whole molecule. Whether a search finds such a form is partly chance, and can make similar precursors' binding differ by over 2 eV. The precursor's carbon has no sink in the model's main runs, so any that stays shuts the face, and limits the growth by assumption. A lack of deposition by the precursor alone, or a window's upper end, is therefore no sign that it's stable. In the other limit, if its carbon can also become graphite with no barrier, which may be too easy, the precursor alone first goes on depositing at 125 °C in rev-vdW-DF2. Only bare C atoms and chains become graphite, so any other fragments can jam the face, and delay that by over 100 K.", "RPBE": 398.0}, {"member": "Ru(acac)2(CO)2", "note": "No temperature can be given in rev-vdW-DF2, r²SCAN+rVV10, optB88-vdW and RPBE. In the model all sites are alike, and each fragment and top has the best place that was found, so on this face every site can act as the step's edge, and the terraces have no paths of their own. The precursor's carbon has no sink in the model's main runs, so any that stays shuts the face, and limits the growth by assumption. A lack of deposition by the precursor alone, or a window's upper end, is therefore no sign that it's stable. In the other limit, if its carbon can also become graphite with no barrier, which may be too easy, the precursor alone first goes on depositing at 250 °C in rev-vdW-DF2. Only bare C atoms and chains become graphite, so any other fragments can jam the face, and delay that by over 100 K."}, {"member": "Ru(acac)3", "note": "No temperature can be given in rev-vdW-DF2, r²SCAN+rVV10, optB88-vdW and RPBE. In the model all sites are alike, and each fragment and top has the best place that was found, so on this face every site can act as the step's edge, and the terraces have no paths of their own. As the precursor lands, a ligand already lets go of much of its hold on the metal, so its binding includes that, and its first barriers aren't those of the whole molecule. Whether a search finds such a form is partly chance, and can make similar precursors' binding differ by over 2 eV. The precursor's carbon has no sink in the model's main runs, so any that stays shuts the face, and limits the growth by assumption. A lack of deposition by the precursor alone, or a window's upper end, is therefore no sign that it's stable. In the other limit, if its carbon can also become graphite with no barrier, which may be too easy, the precursor alone first goes on depositing at 250 °C in rev-vdW-DF2. Only bare C atoms and chains become graphite, so any other fragments can jam the face, and delay that by over 100 K."}, {"member": "RuO4", "note": "None up to 923 K in RPBE. In the model all sites are alike, and each fragment and top has the best place that was found, so on this face every site can act as the step's edge, and the terraces have no paths of their own. RuO3 leaves as fast as its vapour pressure in the model allows at 425 to 650 °C in rev-vdW-DF2; 625 to 650 °C in r²SCAN+rVV10; 450 to 650 °C in optB88-vdW. That rate is an upper bound, and the pressure can be several powers of ten off, so any etching, onset or end of growth there is unsure. In rev-vdW-DF2 at 50 to 625 °C the cycles leave over 1.5 units of adsorbed oxide on each nm². It's crowded by its footprint, a rough rule on which the growth can depend strongly.", "rev-vdW-DF2": 648.0, "r²SCAN+rVV10": 698.0, "optB88-vdW": 648.0}]}, {"quantity": "the lowest temperature at which one dose of the precursor by itself leaves a C atom a nm² in broken ligands, in K", "methods_and_checks": ["Our own mean-field simulations of thermal ALD on one face of the film, every 25 °C from 50 to 650 °C, with rate constants from plane-wave DFT: rev-vdW-DF2's structures and vibrations, and each functional's single points. Doses are 10 Pa of the precursor for 2 s and 100 Pa of each co-reactant for 10 s. optB88-vdW is close kin to rev-vdW-DF2, and RPBE has no dispersion, which can give a molecule a false barrier to landing. The model has only the film's own surface and buries free carbon only where a quantity says so, so it can miss the decomposition that ends a real window. It assumes that by-products never return, so that an uphill cycle can run, that a dose of Si or B limits itself, and that just one layer of a compound film can react in a cycle, and mixes freely. It also assumes that H and a co-reactant's own species don't crowd the precursor's, though in DFT's layers they do. Many windows rest on that, so a note gives rev-vdW-DF2's value with shared crowding where it differs. Each cycle has its own list of steps, whose choice can change a carbon-bearing precursor's growth hundreds of times, and decide whether there is any. A full layer can jam, since a step's products need their whole size in it, which can give a false lack of growth. Growth can be very sensitive to those sizes: making one residue 7% smaller cut one cycle's a hundredfold, and giving fragments that differ only in H their own sizes, in place of one, moved some onsets by over 200 K, in several functionals alike. Growth counts as the film's where it's near its composition, the precursor doesn't go on depositing with its residues, and no one foreign solid stays favoured, with over one atom a nm² of its foreign elements on the face, through all the doses (in unlimited growth, the precursor's) of the last cycle, or of most of the last ones where they swing. One usually is after some dose, so a real film may be impure. Growth doesn't count as self-limited where a longer dose of the precursor, or of a co-reactant with Al or Zn, was found to raise the deposit steeply, to several layers. All four functionals put every checked deposition from a halide, a carbonyl or RuO4 too far uphill, by about half of its enthalpy's mean size, so a lack of growth, or etching, may be false even where they agree. This model missed our pass mark against published processes (70% of each outcome right, and temperatures within 50 K, better than guessing their median and 75% in order). So did an earlier version, whose cases guided its changes. It ran at its own doses, on flat faces, and is fitted to no case, but wasn't built blind to any. Growth counted, self-limited or not, at any temperature that the paper tried, unless one foreign solid stayed favoured. The figures are rev-vdW-DF2's. Its new cases are too few for a pass. Of 6 processes that grew the metal, it grew it in 3, but all of those are just old cases with one more dose. In 6 that grew an oxide or a nitride, it grew no metal, but nothing else either. For 7 precursors, its temperatures of decomposition were a mean 219 K from the published ones (42% of the absolute temperature; +162 K with its sign), or 120 K (23%; +40 K) if their carbon can become graphite, against 85 K for guessing their median. Many of the published ones are only upper bounds, and one is disputed. On the old cases, which are no test of the changes, it grew the metal in 19 of the 24 that did (RPBE in 4, and rev-vdW-DF2 in 2 if every adsorbate crowds every other), and wrongly in 3 of the 11 that didn't. It was off by 78 K (16%; +58 K) in 18 lowest reported temperatures of growth, against 47 K for guessing, and by 267 K (50%; +255 K) in 8 of decomposition, or 126 K (24%; +37 K) with graphite, against 86 K. Temperatures outside 50 to 650 °C count as those ends, and without graphite 9 of the 15 precursors didn't decompose below 650 °C. Most of the processes that grew the metal burn the ligands of Ru, Rh or Ir, and none confirms the model's growth from a chloride, or of a silicide or an aluminide. The model also missed our pass mark on published processes for Co, Cu, Ni, Pt, W and four nitrides, with no silicide or aluminide among them. They were listed beforehand, but the model was then changed after runs on closely related cycles, and a few weren't calculated. In rev-vdW-DF2 it grew the metal in 13 of 15 that did (7 if every adsorbate crowds every other, and 4 in RPBE), though two of those were only a Cu precursor's own decomposition. The count stayed at 13 until more of nitrogen's steps were added, which made it 14, but that came after these results had been seen, so the gain is no test. It grew the metal in just 2 of 12 more that had been set aside as poorer tests. It grew a conducting nitride in 2 of 10 that did, and only from 450 °C. Of 28 that gave an oxide, another nitride or nothing, it wrongly grew the conductor in 11 (4 with that crowding), and nothing in 14. With O₂ or O₃ as the only co-reactant, all 12 processes of Co, Cu, Ni and W really gave oxides, but it gave the metal in 7. It was off by a mean 122 K (23% of the absolute temperature; +89 K with its sign) in 11 lowest reported temperatures of growth, most of all on the nitrides, against 79 K for guessing their median. In 11 temperatures of decomposition, many only bounds and none on Cu or Ni, it was off by 264 K (51%; +264 K), or 135 K (26%; +84 K) with graphite, against 66 K. Those figures count as 650 °C the 2 that didn't grow below that, and the 7 that didn't decompose (1 with graphite)."], "members": [{"member": "Ru(Me-amd)2(CO)2", "note": "Perhaps lower in rev-vdW-DF2, r²SCAN+rVV10, optB88-vdW and RPBE. In the model all sites are alike, and each fragment and top has the best place that was found, so on this face every site can act as the step's edge, and the terraces have no paths of their own. As the precursor lands, a ligand already lets go of much of its hold on the metal, so its binding includes that, and its first barriers aren't those of the whole molecule. Whether a search finds such a form is partly chance, and can make similar precursors' binding differ by over 2 eV. The precursor's carbon has no sink in the model's main runs, so any that stays shuts the face, and limits the growth by assumption. A lack of deposition by the precursor alone, or a window's upper end, is therefore no sign that it's stable. In the other limit, if its carbon can also become graphite with no barrier, which may be too easy, the precursor alone first goes on depositing at 125 °C in rev-vdW-DF2. Only bare C atoms and chains become graphite, so any other fragments can jam the face, and delay that by over 100 K.", "rev-vdW-DF2": 323.0, "r²SCAN+rVV10": 323.0, "optB88-vdW": 323.0, "RPBE": 323.0}, {"member": "Ru(acac)2(CO)2", "note": "Perhaps lower in rev-vdW-DF2, r²SCAN+rVV10, optB88-vdW and RPBE. In the model all sites are alike, and each fragment and top has the best place that was found, so on this face every site can act as the step's edge, and the terraces have no paths of their own. The precursor's carbon has no sink in the model's main runs, so any that stays shuts the face, and limits the growth by assumption. A lack of deposition by the precursor alone, or a window's upper end, is therefore no sign that it's stable. In the other limit, if its carbon can also become graphite with no barrier, which may be too easy, the precursor alone first goes on depositing at 250 °C in rev-vdW-DF2. Only bare C atoms and chains become graphite, so any other fragments can jam the face, and delay that by over 100 K.", "rev-vdW-DF2": 323.0, "r²SCAN+rVV10": 323.0, "optB88-vdW": 323.0, "RPBE": 323.0}, {"member": "Ru(acac)3", "note": "Perhaps lower in rev-vdW-DF2, r²SCAN+rVV10, optB88-vdW and RPBE. In the model all sites are alike, and each fragment and top has the best place that was found, so on this face every site can act as the step's edge, and the terraces have no paths of their own. As the precursor lands, a ligand already lets go of much of its hold on the metal, so its binding includes that, and its first barriers aren't those of the whole molecule. Whether a search finds such a form is partly chance, and can make similar precursors' binding differ by over 2 eV. The precursor's carbon has no sink in the model's main runs, so any that stays shuts the face, and limits the growth by assumption. A lack of deposition by the precursor alone, or a window's upper end, is therefore no sign that it's stable. In the other limit, if its carbon can also become graphite with no barrier, which may be too easy, the precursor alone first goes on depositing at 250 °C in rev-vdW-DF2. Only bare C atoms and chains become graphite, so any other fragments can jam the face, and delay that by over 100 K.", "rev-vdW-DF2": 323.0, "r²SCAN+rVV10": 323.0, "optB88-vdW": 323.0, "RPBE": 323.0}], "agreement": {"margin": 25.0, "all methods but RPBE": {"on_each_member's_sign": {"agree": 3, "disagree": 0}, "on_each_pair's_order": {"agree": 0, "disagree": 0, "too_close_to_tell": 3}}, "all methods": {"on_each_member's_sign": {"agree": 3, "disagree": 0}, "on_each_pair's_order": {"agree": 0, "disagree": 0, "too_close_to_tell": 3}}, "r²SCAN+rVV10 against rev-vdW-DF2": {"on_each_member's_sign": {"agree": 3, "disagree": 0}, "on_each_pair's_order": {"agree": 0, "disagree": 0, "too_close_to_tell": 3}, "mean_difference": 0.0, "mean_absolute_difference_as_percent_of_the_mean_size": 0.0, "mean_absolute_difference_in_changes_between_members_as_percent_of_their_mean_size": null}, "optB88-vdW against rev-vdW-DF2": {"on_each_member's_sign": {"agree": 3, "disagree": 0}, "on_each_pair's_order": {"agree": 0, "disagree": 0, "too_close_to_tell": 3}, "mean_difference": 0.0, "mean_absolute_difference_as_percent_of_the_mean_size": 0.0, "mean_absolute_difference_in_changes_between_members_as_percent_of_their_mean_size": null}, "RPBE against rev-vdW-DF2": {"on_each_member's_sign": {"agree": 3, "disagree": 0}, "on_each_pair's_order": {"agree": 0, "disagree": 0, "too_close_to_tell": 3}, "mean_difference": 0.0, "mean_absolute_difference_as_percent_of_the_mean_size": 0.0, "mean_absolute_difference_in_changes_between_members_as_percent_of_their_mean_size": null}}}, {"quantity": "the lowest temperature at which the precursor by itself goes on depositing if its carbon can also become graphite with no barrier, in K", "methods_and_checks": ["Our own mean-field simulations of thermal ALD on one face of the film, every 25 °C from 50 to 650 °C, with rate constants from plane-wave DFT: rev-vdW-DF2's structures and vibrations, and each functional's single points. Doses are 10 Pa of the precursor for 2 s and 100 Pa of each co-reactant for 10 s. optB88-vdW is close kin to rev-vdW-DF2, and RPBE has no dispersion, which can give a molecule a false barrier to landing. The model has only the film's own surface and buries free carbon only where a quantity says so, so it can miss the decomposition that ends a real window. It assumes that by-products never return, so that an uphill cycle can run, that a dose of Si or B limits itself, and that just one layer of a compound film can react in a cycle, and mixes freely. It also assumes that H and a co-reactant's own species don't crowd the precursor's, though in DFT's layers they do. Many windows rest on that, so a note gives rev-vdW-DF2's value with shared crowding where it differs. Each cycle has its own list of steps, whose choice can change a carbon-bearing precursor's growth hundreds of times, and decide whether there is any. A full layer can jam, since a step's products need their whole size in it, which can give a false lack of growth. Growth can be very sensitive to those sizes: making one residue 7% smaller cut one cycle's a hundredfold, and giving fragments that differ only in H their own sizes, in place of one, moved some onsets by over 200 K, in several functionals alike. Growth counts as the film's where it's near its composition, the precursor doesn't go on depositing with its residues, and no one foreign solid stays favoured, with over one atom a nm² of its foreign elements on the face, through all the doses (in unlimited growth, the precursor's) of the last cycle, or of most of the last ones where they swing. One usually is after some dose, so a real film may be impure. Growth doesn't count as self-limited where a longer dose of the precursor, or of a co-reactant with Al or Zn, was found to raise the deposit steeply, to several layers. All four functionals put every checked deposition from a halide, a carbonyl or RuO4 too far uphill, by about half of its enthalpy's mean size, so a lack of growth, or etching, may be false even where they agree. This model missed our pass mark against published processes (70% of each outcome right, and temperatures within 50 K, better than guessing their median and 75% in order). So did an earlier version, whose cases guided its changes. It ran at its own doses, on flat faces, and is fitted to no case, but wasn't built blind to any. Growth counted, self-limited or not, at any temperature that the paper tried, unless one foreign solid stayed favoured. The figures are rev-vdW-DF2's. Its new cases are too few for a pass. Of 6 processes that grew the metal, it grew it in 3, but all of those are just old cases with one more dose. In 6 that grew an oxide or a nitride, it grew no metal, but nothing else either. For 7 precursors, its temperatures of decomposition were a mean 219 K from the published ones (42% of the absolute temperature; +162 K with its sign), or 120 K (23%; +40 K) if their carbon can become graphite, against 85 K for guessing their median. Many of the published ones are only upper bounds, and one is disputed. On the old cases, which are no test of the changes, it grew the metal in 19 of the 24 that did (RPBE in 4, and rev-vdW-DF2 in 2 if every adsorbate crowds every other), and wrongly in 3 of the 11 that didn't. It was off by 78 K (16%; +58 K) in 18 lowest reported temperatures of growth, against 47 K for guessing, and by 267 K (50%; +255 K) in 8 of decomposition, or 126 K (24%; +37 K) with graphite, against 86 K. Temperatures outside 50 to 650 °C count as those ends, and without graphite 9 of the 15 precursors didn't decompose below 650 °C. Most of the processes that grew the metal burn the ligands of Ru, Rh or Ir, and none confirms the model's growth from a chloride, or of a silicide or an aluminide. The model also missed our pass mark on published processes for Co, Cu, Ni, Pt, W and four nitrides, with no silicide or aluminide among them. They were listed beforehand, but the model was then changed after runs on closely related cycles, and a few weren't calculated. In rev-vdW-DF2 it grew the metal in 13 of 15 that did (7 if every adsorbate crowds every other, and 4 in RPBE), though two of those were only a Cu precursor's own decomposition. The count stayed at 13 until more of nitrogen's steps were added, which made it 14, but that came after these results had been seen, so the gain is no test. It grew the metal in just 2 of 12 more that had been set aside as poorer tests. It grew a conducting nitride in 2 of 10 that did, and only from 450 °C. Of 28 that gave an oxide, another nitride or nothing, it wrongly grew the conductor in 11 (4 with that crowding), and nothing in 14. With O₂ or O₃ as the only co-reactant, all 12 processes of Co, Cu, Ni and W really gave oxides, but it gave the metal in 7. It was off by a mean 122 K (23% of the absolute temperature; +89 K with its sign) in 11 lowest reported temperatures of growth, most of all on the nitrides, against 79 K for guessing their median. In 11 temperatures of decomposition, many only bounds and none on Cu or Ni, it was off by 264 K (51%; +264 K), or 135 K (26%; +84 K) with graphite, against 66 K. Those figures count as 650 °C the 2 that didn't grow below that, and the 7 that didn't decompose (1 with graphite)."], "members": [{"member": "Ru(Me-amd)2(CO)2", "note": "With shared crowding, 348 K. In the model all sites are alike, and each fragment and top has the best place that was found, so on this face every site can act as the step's edge, and the terraces have no paths of their own. As the precursor lands, a ligand already lets go of much of its hold on the metal, so its binding includes that, and its first barriers aren't those of the whole molecule. Whether a search finds such a form is partly chance, and can make similar precursors' binding differ by over 2 eV. The precursor's carbon has no sink in the model's main runs, so any that stays shuts the face, and limits the growth by assumption. A lack of deposition by the precursor alone, or a window's upper end, is therefore no sign that it's stable. In the other limit, if its carbon can also become graphite with no barrier, which may be too easy, the precursor alone first goes on depositing at 125 °C in rev-vdW-DF2. Only bare C atoms and chains become graphite, so any other fragments can jam the face, and delay that by over 100 K.", "rev-vdW-DF2": 398.0, "r²SCAN+rVV10": 423.0, "optB88-vdW": 448.0, "RPBE": 398.0}, {"member": "Ru(acac)2(CO)2", "note": "No temperature can be given in RPBE. With shared crowding, 548 K. In the model all sites are alike, and each fragment and top has the best place that was found, so on this face every site can act as the step's edge, and the terraces have no paths of their own. The precursor's carbon has no sink in the model's main runs, so any that stays shuts the face, and limits the growth by assumption. A lack of deposition by the precursor alone, or a window's upper end, is therefore no sign that it's stable. In the other limit, if its carbon can also become graphite with no barrier, which may be too easy, the precursor alone first goes on depositing at 250 °C in rev-vdW-DF2. Only bare C atoms and chains become graphite, so any other fragments can jam the face, and delay that by over 100 K.", "rev-vdW-DF2": 523.0, "r²SCAN+rVV10": 548.0, "optB88-vdW": 523.0}, {"member": "Ru(acac)3", "note": "No temperature can be given in RPBE. With shared crowding, 548 K. In the model all sites are alike, and each fragment and top has the best place that was found, so on this face every site can act as the step's edge, and the terraces have no paths of their own. As the precursor lands, a ligand already lets go of much of its hold on the metal, so its binding includes that, and its first barriers aren't those of the whole molecule. Whether a search finds such a form is partly chance, and can make similar precursors' binding differ by over 2 eV. The precursor's carbon has no sink in the model's main runs, so any that stays shuts the face, and limits the growth by assumption. A lack of deposition by the precursor alone, or a window's upper end, is therefore no sign that it's stable. In the other limit, if its carbon can also become graphite with no barrier, which may be too easy, the precursor alone first goes on depositing at 250 °C in rev-vdW-DF2. Only bare C atoms and chains become graphite, so any other fragments can jam the face, and delay that by over 100 K.", "rev-vdW-DF2": 523.0, "r²SCAN+rVV10": 548.0, "optB88-vdW": 523.0}], "agreement": {"margin": 25.0, "all methods but RPBE": {"on_each_member's_sign": {"agree": 3, "disagree": 0}, "on_each_pair's_order": {"agree": 2, "disagree": 0, "too_close_to_tell": 1}}, "all methods": {"on_each_member's_sign": {"agree": 3, "disagree": 0}, "on_each_pair's_order": {"agree": 2, "disagree": 0, "too_close_to_tell": 1}}, "r²SCAN+rVV10 against rev-vdW-DF2": {"on_each_member's_sign": {"agree": 3, "disagree": 0}, "on_each_pair's_order": {"agree": 2, "disagree": 0, "too_close_to_tell": 1}, "mean_difference": 25.0, "mean_absolute_difference_as_percent_of_the_mean_size": 5.2, "mean_absolute_difference_in_changes_between_members_as_percent_of_their_mean_size": 0.0}, "optB88-vdW against rev-vdW-DF2": {"on_each_member's_sign": {"agree": 3, "disagree": 0}, "on_each_pair's_order": {"agree": 2, "disagree": 0, "too_close_to_tell": 1}, "mean_difference": 16.7, "mean_absolute_difference_as_percent_of_the_mean_size": 3.5, "mean_absolute_difference_in_changes_between_members_as_percent_of_their_mean_size": 40.0}}}, {"quantity": "the width of the film's window of self-limited growth up to 400 °C, in K (25 for each temperature in it)", "methods_and_checks": ["Our own mean-field simulations of thermal ALD on one face of the film, every 25 °C from 50 to 650 °C, with rate constants from plane-wave DFT: rev-vdW-DF2's structures and vibrations, and each functional's single points. Doses are 10 Pa of the precursor for 2 s and 100 Pa of each co-reactant for 10 s. optB88-vdW is close kin to rev-vdW-DF2, and RPBE has no dispersion, which can give a molecule a false barrier to landing. The model has only the film's own surface and buries free carbon only where a quantity says so, so it can miss the decomposition that ends a real window. It assumes that by-products never return, so that an uphill cycle can run, that a dose of Si or B limits itself, and that just one layer of a compound film can react in a cycle, and mixes freely. It also assumes that H and a co-reactant's own species don't crowd the precursor's, though in DFT's layers they do. Many windows rest on that, so a note gives rev-vdW-DF2's value with shared crowding where it differs. Each cycle has its own list of steps, whose choice can change a carbon-bearing precursor's growth hundreds of times, and decide whether there is any. A full layer can jam, since a step's products need their whole size in it, which can give a false lack of growth. Growth can be very sensitive to those sizes: making one residue 7% smaller cut one cycle's a hundredfold, and giving fragments that differ only in H their own sizes, in place of one, moved some onsets by over 200 K, in several functionals alike. Growth counts as the film's where it's near its composition, the precursor doesn't go on depositing with its residues, and no one foreign solid stays favoured, with over one atom a nm² of its foreign elements on the face, through all the doses (in unlimited growth, the precursor's) of the last cycle, or of most of the last ones where they swing. One usually is after some dose, so a real film may be impure. Growth doesn't count as self-limited where a longer dose of the precursor, or of a co-reactant with Al or Zn, was found to raise the deposit steeply, to several layers. All four functionals put every checked deposition from a halide, a carbonyl or RuO4 too far uphill, by about half of its enthalpy's mean size, so a lack of growth, or etching, may be false even where they agree. This model missed our pass mark against published processes (70% of each outcome right, and temperatures within 50 K, better than guessing their median and 75% in order). So did an earlier version, whose cases guided its changes. It ran at its own doses, on flat faces, and is fitted to no case, but wasn't built blind to any. Growth counted, self-limited or not, at any temperature that the paper tried, unless one foreign solid stayed favoured. The figures are rev-vdW-DF2's. Its new cases are too few for a pass. Of 6 processes that grew the metal, it grew it in 3, but all of those are just old cases with one more dose. In 6 that grew an oxide or a nitride, it grew no metal, but nothing else either. For 7 precursors, its temperatures of decomposition were a mean 219 K from the published ones (42% of the absolute temperature; +162 K with its sign), or 120 K (23%; +40 K) if their carbon can become graphite, against 85 K for guessing their median. Many of the published ones are only upper bounds, and one is disputed. On the old cases, which are no test of the changes, it grew the metal in 19 of the 24 that did (RPBE in 4, and rev-vdW-DF2 in 2 if every adsorbate crowds every other), and wrongly in 3 of the 11 that didn't. It was off by 78 K (16%; +58 K) in 18 lowest reported temperatures of growth, against 47 K for guessing, and by 267 K (50%; +255 K) in 8 of decomposition, or 126 K (24%; +37 K) with graphite, against 86 K. Temperatures outside 50 to 650 °C count as those ends, and without graphite 9 of the 15 precursors didn't decompose below 650 °C. Most of the processes that grew the metal burn the ligands of Ru, Rh or Ir, and none confirms the model's growth from a chloride, or of a silicide or an aluminide. The model also missed our pass mark on published processes for Co, Cu, Ni, Pt, W and four nitrides, with no silicide or aluminide among them. They were listed beforehand, but the model was then changed after runs on closely related cycles, and a few weren't calculated. In rev-vdW-DF2 it grew the metal in 13 of 15 that did (7 if every adsorbate crowds every other, and 4 in RPBE), though two of those were only a Cu precursor's own decomposition. The count stayed at 13 until more of nitrogen's steps were added, which made it 14, but that came after these results had been seen, so the gain is no test. It grew the metal in just 2 of 12 more that had been set aside as poorer tests. It grew a conducting nitride in 2 of 10 that did, and only from 450 °C. Of 28 that gave an oxide, another nitride or nothing, it wrongly grew the conductor in 11 (4 with that crowding), and nothing in 14. With O₂ or O₃ as the only co-reactant, all 12 processes of Co, Cu, Ni and W really gave oxides, but it gave the metal in 7. It was off by a mean 122 K (23% of the absolute temperature; +89 K with its sign) in 11 lowest reported temperatures of growth, most of all on the nitrides, against 79 K for guessing their median. In 11 temperatures of decomposition, many only bounds and none on Cu or Ni, it was off by 264 K (51%; +264 K), or 135 K (26%; +84 K) with graphite, against 66 K. Those figures count as 650 °C the 2 that didn't grow below that, and the 7 that didn't decompose (1 with graphite)."], "members": [{"member": "Ru(Me-amd)2(CO)2", "note": "In the model all sites are alike, and each fragment and top has the best place that was found, so on this face every site can act as the step's edge, and the terraces have no paths of their own. As the precursor lands, a ligand already lets go of much of its hold on the metal, so its binding includes that, and its first barriers aren't those of the whole molecule. Whether a search finds such a form is partly chance, and can make similar precursors' binding differ by over 2 eV. The precursor's carbon has no sink in the model's main runs, so any that stays shuts the face, and limits the growth by assumption. A lack of deposition by the precursor alone, or a window's upper end, is therefore no sign that it's stable. In the other limit, if its carbon can also become graphite with no barrier, which may be too easy, the precursor alone first goes on depositing at 125 °C in rev-vdW-DF2. Only bare C atoms and chains become graphite, so any other fragments can jam the face, and delay that by over 100 K. Growth counts as self-limited at 100 to 125 °C in optB88-vdW; 300 to 325 °C in RPBE, though it's unlimited at a lower temperature. Only thresholds tell the two apart, so it may still rise in step with the dose. At 100 to 125 °C in optB88-vdW the cycles don't settle, but swing, and their mean is given. Such swings need the model's uniform layer, and may not be real. Near or below the simulated amounts of Si*, DFT's layers rebuild the face or react, so their saturation is unsure, and a real face may go on reacting.", "rev-vdW-DF2": 0.0, "r²SCAN+rVV10": 0.0, "optB88-vdW": 0.0, "RPBE": 0.0}, {"member": "Ru(acac)2(CO)2", "note": "In the model all sites are alike, and each fragment and top has the best place that was found, so on this face every site can act as the step's edge, and the terraces have no paths of their own. The precursor's carbon has no sink in the model's main runs, so any that stays shuts the face, and limits the growth by assumption. A lack of deposition by the precursor alone, or a window's upper end, is therefore no sign that it's stable. In the other limit, if its carbon can also become graphite with no barrier, which may be too easy, the precursor alone first goes on depositing at 250 °C in rev-vdW-DF2. Only bare C atoms and chains become graphite, so any other fragments can jam the face, and delay that by over 100 K. Near or below the simulated amounts of Si*, DFT's layers rebuild the face or react, so their saturation is unsure, and a real face may go on reacting.", "rev-vdW-DF2": 0.0, "r²SCAN+rVV10": 0.0, "optB88-vdW": 0.0, "RPBE": 0.0}, {"member": "Ru(acac)3", "note": "In the model all sites are alike, and each fragment and top has the best place that was found, so on this face every site can act as the step's edge, and the terraces have no paths of their own. As the precursor lands, a ligand already lets go of much of its hold on the metal, so its binding includes that, and its first barriers aren't those of the whole molecule. Whether a search finds such a form is partly chance, and can make similar precursors' binding differ by over 2 eV. The precursor's carbon has no sink in the model's main runs, so any that stays shuts the face, and limits the growth by assumption. A lack of deposition by the precursor alone, or a window's upper end, is therefore no sign that it's stable. In the other limit, if its carbon can also become graphite with no barrier, which may be too easy, the precursor alone first goes on depositing at 250 °C in rev-vdW-DF2. Only bare C atoms and chains become graphite, so any other fragments can jam the face, and delay that by over 100 K. Near or below the simulated amounts of Si*, DFT's layers rebuild the face or react, so their saturation is unsure, and a real face may go on reacting.", "rev-vdW-DF2": 0.0, "r²SCAN+rVV10": 0.0, "optB88-vdW": 0.0, "RPBE": 0.0}, {"member": "RuO4", "note": "In the model all sites are alike, and each fragment and top has the best place that was found, so on this face every site can act as the step's edge, and the terraces have no paths of their own. RuO3 or SiO leaves as fast as its vapour pressure in the model allows at 425 to 650 °C in rev-vdW-DF2; 625 to 650 °C in r²SCAN+rVV10; 450 to 650 °C in optB88-vdW; 425 to 550 °C in RPBE. That rate is an upper bound, and the pressure can be several powers of ten off, so any etching, onset or end of growth there is unsure. Up to 400 °C the film is etched as RuO3 in only some functionals (225 to 400 °C in RPBE), so that may be their error. At 225 °C that gas's vapour pressure is about 1e-12 Pa in rev-vdW-DF2, 1e-19 Pa in r²SCAN+rVV10, 1e-13 Pa in optB88-vdW and 1e2 Pa in RPBE. In rev-vdW-DF2 at 50 to 625 °C the cycles leave over 1.5 units of adsorbed oxide on each nm². It's crowded by its footprint, a rough rule on which the growth can depend strongly. Near or below the simulated amounts of Si*, DFT's layers rebuild the face or react, so their saturation is unsure, and a real face may go on reacting.", "rev-vdW-DF2": 0.0, "r²SCAN+rVV10": 0.0, "optB88-vdW": 0.0, "RPBE": 0.0}], "agreement": {"margin": 25.0, "all methods but RPBE": {"on_each_member's_sign": {"agree": 0, "disagree": 0, "too_close_to_tell": 4}, "on_each_pair's_order": {"agree": 0, "disagree": 0, "too_close_to_tell": 6}}, "all methods": {"on_each_member's_sign": {"agree": 0, "disagree": 0, "too_close_to_tell": 4}, "on_each_pair's_order": {"agree": 0, "disagree": 0, "too_close_to_tell": 6}}, "r²SCAN+rVV10 against rev-vdW-DF2": {"on_each_member's_sign": {"agree": 0, "disagree": 0, "too_close_to_tell": 4}, "on_each_pair's_order": {"agree": 0, "disagree": 0, "too_close_to_tell": 6}, "mean_difference": 0.0, "mean_absolute_difference_as_percent_of_the_mean_size": null, "mean_absolute_difference_in_changes_between_members_as_percent_of_their_mean_size": null}, "optB88-vdW against rev-vdW-DF2": {"on_each_member's_sign": {"agree": 0, "disagree": 0, "too_close_to_tell": 4}, "on_each_pair's_order": {"agree": 0, "disagree": 0, "too_close_to_tell": 6}, "mean_difference": 0.0, "mean_absolute_difference_as_percent_of_the_mean_size": null, "mean_absolute_difference_in_changes_between_members_as_percent_of_their_mean_size": null}, "RPBE against rev-vdW-DF2": {"on_each_member's_sign": {"agree": 0, "disagree": 0, "too_close_to_tell": 4}, "on_each_pair's_order": {"agree": 0, "disagree": 0, "too_close_to_tell": 6}, "mean_difference": 0.0, "mean_absolute_difference_as_percent_of_the_mean_size": null, "mean_absolute_difference_in_changes_between_members_as_percent_of_their_mean_size": null}}}]}